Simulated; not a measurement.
{"material": "Pm-3m NbRh₃(110) on P31c Si₃N₄(10-10)", "family": "metals on semiconductors and insulators", "design": {"substrate": "Si3N4 P31c", "film": "NbRh3", "fit": 1}, "method": "One abrupt interface between two stoichiometric slabs in vacuum, at 0 K, with the film strained to the substrate. Indices are on the axes of each space group's standard setting. Each crystal was relaxed beforehand in r²SCAN+rVV10 in VASP. The learned potential PET-MAD ranked its faces and endings, and with D3 chose the arrangement, and but for magnetic metals and some other magnets set the film's thinning and inner displacements and each slab's far face, which DFT holds as they are. r²SCAN+rVV10 in our DFT code (PAW, 480 eV, dipole correction) relaxed up to 6 Å on each side of the interface, and the same atoms of each slab alone, for up to three pairs of endings. The values are those of the pair with the highest work of separation less the cost of its two cuts, which is the potential's less what the bare slabs gain in DFT. Band edges are those of the unstrained bulk crystals in HSE06, plus any spin–orbit shift from r²SCAN in VASP, lined up by the atoms' potentials in each slab's middle, and followed to the interface along any field there.", "check_against_measurements": {"summary": "The barriers were compared with published measurements on 249 pairs, whatever face was measured and with a pair's two barriers related by its measured gap, and were 0.45 eV off for electrons and 0.53 for holes (root mean square), with the largest misses on wide gaps. Their differences between two substrates under one metal beat predicting none, though for electrons only narrowly without the gaps of over 5 eV, but those between two metals on one substrate didn't: they were 0.44 eV off against 0.38, though 70% of those measured at 0.2 eV or more had the right sign. The works were compared with those of 62 pairs, mostly from liquid drops on ceramics or glass and then raised by 28% (the median by which the solid metals' calculated surface energies exceed their liquids' measured surface tensions), and were 0.76 J/m² too high on average, most of all on nitrides, SiC and diamond, and their differences were worse than predicting none (1.04 against 0.54 J/m²). The dipole is unchecked. Where two metals' barriers were calculated to differ by 0.65 eV or more, the measured difference was typically a third of that, so a ranking of metals is the calculation's, and may not hold in real contacts. The 25 electron barriers that were calculated at 0.6 eV or less, with 1.5 eV or more for holes, were 0.5 eV too low on average. About a fifth of the library was added after this comparison: most of its magnets, ordered alloys and semimetals, every crystal of over 24 atoms, and those with Pr, Nd or a noble gas. Eleven electron barriers with those metals, seven of them Cr's, were then 0.77 eV off, or 0.43 without Cr on BN, which was 2.2 eV too low. Three more were stopped unfinished.", "properties": {"electron barrier": {"bar": "missed, with an error in a change of substrate of 0.63 eV, against a bar of 0.40 and 1.31 for predicting no change", "least_change_taken_as_resolved": "0.65 eV"}, "hole barrier": {"bar": "missed, with an error in a change of substrate of 0.80 eV, against a bar of 0.40 and 1.71 for predicting no change", "least_change_taken_as_resolved": "0.8 eV"}}, "failed": {"a barrier's change between two metals on one substrate": "an error of 0.44 eV, against a bar of 0.40 and 0.38 for predicting no change", "work of separation": "an error in a change of 1.04 J/m², against a bar of 0.45 and 0.54 for predicting no change"}}, "known_limit": "Against measurements of liquid metals on crystals with a gap, this method's works of separation did worse than predicting no change. They are those of ideal, clean faces, and can be many times the measured ones, above all on diamond, SiC and nitrides.", "warnings": ["Only those faces of Si₃N₄ that have small cells were tried, so it may have one of lower energy.", "Nothing tests how far the two crystals would react in time, or whether this interface could be grown. Other faces, endings or oxygen contents can give very different values."], "caution": "Some of these results are doubtful; see the notes after them.", "substrate": {"formula": "Si3N4", "space_group": "P31c", "lattice_lengths_A": [7.744, 7.744, 5.614], "face": "(10-10)", "cells_in_the_ending": 1, "outer_planes_before_relaxing": "Si, SiN at 0.7 Å, N₄ at 1.2 Å, Si at 1.7 Å (the cut goes through a plane of Si₂, and leaves it partly filled, with Si)", "on_the_relaxed_bare_face": "each element's outermost atom lies at a depth of 0.0 Å for N and 0.4 Å for Si", "hse06_gap_eV": 6.14, "r2scan_rvv10_gap_without_spin_orbit_coupling_eV": 5.31, "spin_orbit_coupling_included": false, "bare_ionisation_energy_eV": 8.05, "bare_electron_affinity_eV": 1.91}, "film": {"formula": "NbRh3", "space_group": "Pm-3m", "lattice_lengths_A": [3.86, 3.86, 3.86], "face": "(110)", "cells_in_the_ending": 1, "outer_planes_before_relaxing": "NbRh, Rh₂ at 1.4 Å, NbRh at 2.7 Å", "on_the_relaxed_bare_face": "each element's outermost atom lies at a depth of 0.0 Å for Rh and 0.1 Å for Nb", "note": "The lattice lengths are the unstrained crystal's, and the bare levels the strained film's.", "bare_work_function_eV": 4.08}, "fit": "2 cells of NbRh₃(110) on 1 of Si₃N₄(10-10), with [1-10] along [0001], in 43.5 Å² and 124 atoms; the film is strained by +2.8% and +0.3% in the plane and −0.7% along its normal", "values": {"electron_barrier_eV": 3.7, "hole_barrier_eV": 2.44, "work_of_separation_J_per_m2": 3.45, "shortest_distance_across_A": 2.12, "interface_dipole_eV": -1.52}, "standard_errors": {}, "definitions": {"electron_barrier_eV": "The substrate's conduction edge less the Fermi level.", "hole_barrier_eV": "The Fermi level less the substrate's valence edge.", "work_of_separation_J_per_m2": "The energy to part the interface into two relaxed slabs, with the film still strained.", "shortest_distance_across_A": "The shortest distance between an atom of the substrate and one of the film.", "interface_dipole_eV": "How far joining raises the film's levels against the substrate's, from where a common vacuum level puts them."}, "search": ["the learned potential PET-MAD, with D3's dispersion, relaxed 64 placings of 6 pairs of endings, and has a work of separation of 3.63 J/m² for this one", "Si₃N₄ ends, before relaxing and in one cell of its face, in Si, SiN at 0.7 Å, N₄ at 1.2 Å, Si at 1.7 Å (the cut goes through a plane of Si₂, and leaves it partly filled, with Si)", "NbRh₃ ends, before relaxing and in one cell of its face, in NbRh, Rh₂ at 1.4 Å, NbRh at 2.7 Å"], "other_endings": ["in the same DFT with Si₃N₄ ending in N₂, Si₂N at 0.5 Å, Si at 1.1 Å, Si at 1.7 Å (the cut goes through a plane of N₄, and leaves it partly filled, with N₂) and NbRh₃ ending in Rh, NbRh at 1.4 Å, Rh₂ at 2.7 Å (the cut goes through a plane of Rh₂, and leaves it partly filled, with Rh), which ranks 0.23 J/m² behind: electron barrier 3.90 eV, hole barrier 2.24 eV, dipole −2.07 eV and work of separation 3.77 J/m², with a bare ionisation energy of 8.44 eV for Si₃N₄, a bare work function of 4.13 eV for NbRh₃ and Nb–N nearest across (its joined cell's furthest atom, of N, moved 0.62 Å; less sure, for a rearranged bare slab)", "in the same DFT with Si₃N₄ ending in N₂, Si₂N at 0.5 Å, Si at 1.1 Å, Si at 1.7 Å (the cut goes through a plane of N₄, and leaves it partly filled, with N₂), which ranks 0.66 J/m² behind: electron barrier 4.30 eV, hole barrier 1.84 eV, dipole −2.51 eV and work of separation 3.02 J/m², with a bare ionisation energy of 8.44 eV for Si₃N₄ and Nb–N nearest across (its joined cell's furthest atom, of N, moved 0.79 Å; less sure, for a rearranged bare slab)"], "bonding": "shortest distance across 2.12 Å (Nb–N, the film's atom first); contacts within 1.17 times their covalent radii and 0.7 Å of both atoms' shortest: Nb–N 9.2 per nm² at 2.12–2.64 Å, Rh–N 6.9 per nm² at 2.16–2.38 Å, Rh–Si 11.5 per nm² at 2.28–2.61 Å, Nb–Si 4.6 per nm² at 2.72–2.79 Å", "structure": {"cell_A": [[5.614, 0.0, 0.0], [0.0, 7.744, 0.0], [0.0, 0.0, 46.08]], "symbols": "Si Si N N N N N Si Si Si Si N N N N N N Si Si Si Si N N N N N Si Si Si Si N N N N N Si Si Si Si N N N N N N Si Si Si Si N N N N N Si Si Si Si N N N N N Si Si Si Si N N N N N N Si Si Si Si N N N N N Si Si Rh Rh Nb Rh Rh Rh Nb Rh Rh Rh Nb Rh Rh Rh Nb Rh Rh Rh Nb Rh Rh Rh Nb Rh Rh Rh Nb Rh Rh Rh Nb Rh Rh Rh Nb Rh Rh Rh Nb Rh", "substrate_atoms": 84, "positions_from_the_learned_potential_A": [[5.57, 0.75, 6.94], [2.64, 2.34, 7.56], [1.6, 1.05, 7.08], [4.28, 1.63, 7.41], [2.19, 3.83, 7.21], [0.08, 6.88, 7.43], [2.95, 6.31, 7.79], [1.68, 7.31, 8.04], [4.45, 6.42, 8.55], [4.41, 1.58, 9.23], [2.66, 4.72, 8.53], [4.35, 4.86, 9.22], [2.89, 2.3, 9.38], [1.59, 7.73, 9.71], [4.46, 7.7, 9.72], [0.17, 2.43, 9.72], [1.47, 4.97, 9.84], [5.58, 4.11, 10.15], [1.6, 1.61, 10.24], [1.62, 6.41, 10.79], [4.44, 7.4, 11.4], [0.22, 6.51, 11.81], [3.02, 6.5, 11.79], [5.3, 3.87, 11.89], [1.53, 1.69, 11.96], [4.34, 1.16, 12.27], [5.61, 2.3, 12.54], [5.61, 5.22, 12.92], [2.81, 1.35, 13.09], [2.81, 6.17, 13.47], [1.53, 5.03, 13.74], [4.34, 5.56, 14.05], [2.49, 7.74, 14.12], [0.22, 2.66, 14.22], [3.02, 2.63, 14.24], [1.64, 3.56, 14.66], [4.45, 2.56, 15.24], [4.45, 5.5, 15.78], [2.81, 0.22, 15.81], [4.34, 1.03, 16.05], [3.02, 6.32, 16.34], [1.64, 3.87, 16.36], [4.45, 3.87, 16.36], [0.22, 6.32, 16.38], [1.53, 1.03, 16.66], [5.61, 0.22, 16.91], [1.64, 5.5, 16.94], [1.64, 2.56, 17.48], [4.45, 3.56, 18.06], [0.22, 2.63, 18.47], [3.02, 2.66, 18.49], [5.3, 0.0, 18.59], [1.53, 5.56, 18.67], [4.34, 5.03, 18.97], [5.61, 6.17, 19.24], [5.61, 1.35, 19.63], [2.81, 5.22, 19.79], [2.81, 2.3, 20.18], [1.53, 1.16, 20.45], [4.34, 1.69, 20.76], [2.5, 3.88, 20.84], [0.23, 6.51, 20.93], [3.04, 6.49, 20.95], [1.65, 7.42, 21.33], [4.46, 6.43, 21.96], [4.44, 1.64, 22.49], [2.81, 4.13, 22.53], [4.34, 4.93, 22.86], [3.01, 2.48, 23.06], [1.64, 0.01, 23.0], [4.44, 0.01, 23.05], [0.2, 2.5, 23.08], [1.54, 4.94, 23.39], [0.03, 4.13, 23.7], [1.61, 1.62, 23.55], [1.65, 6.49, 24.18], [4.39, 7.43, 24.77], [0.3, 6.77, 25.21], [2.93, 6.69, 25.29], [5.56, 3.92, 25.45], [1.55, 1.62, 25.31], [4.31, 1.34, 25.42], [0.04, 2.27, 26.0], [2.97, 2.21, 26.18], [5.45, 6.1, 39.14], [2.56, 6.1, 39.14], [1.19, 4.16, 37.97], [4.0, 4.16, 37.87], [2.6, 6.1, 36.55], [5.4, 6.1, 36.55], [4.0, 4.16, 35.23], [1.19, 4.16, 35.19], [5.4, 6.1, 33.87], [2.59, 6.1, 33.87], [1.19, 4.16, 32.51], [4.0, 4.16, 32.51], [2.59, 6.1, 31.18], [5.4, 6.09, 31.16], [4.02, 4.08, 29.74], [1.2, 4.13, 29.81], [5.45, 6.07, 28.51], [2.63, 6.08, 28.55], [1.15, 4.42, 27.18], [3.84, 4.26, 26.94], [5.45, 2.23, 39.14], [2.56, 2.22, 39.14], [1.19, 0.29, 37.97], [4.0, 0.29, 37.87], [2.6, 2.23, 36.55], [5.4, 2.23, 36.55], [4.0, 0.29, 35.23], [1.19, 0.29, 35.19], [5.4, 2.23, 33.87], [2.59, 2.23, 33.87], [1.19, 0.29, 32.51], [4.0, 0.29, 32.51], [2.59, 2.24, 31.18], [5.39, 2.23, 31.14], [3.99, 0.36, 29.9], [1.2, 0.31, 29.75], [5.52, 2.26, 28.3], [2.55, 2.23, 28.44], [1.41, 7.58, 26.84], [4.06, 0.18, 27.35]], "relaxed_positions_A": [[5.57, 0.75, 6.94], [2.64, 2.34, 7.56], [1.6, 1.05, 7.08], [4.28, 1.63, 7.41], [2.19, 3.83, 7.21], [0.08, 6.88, 7.43], [2.95, 6.31, 7.79], [1.68, 7.31, 8.04], [4.45, 6.42, 8.55], [4.41, 1.58, 9.23], [2.66, 4.72, 8.53], [4.35, 4.86, 9.22], [2.89, 2.3, 9.38], [1.59, 7.73, 9.71], [4.46, 7.7, 9.72], [0.17, 2.43, 9.72], [1.47, 4.97, 9.84], [5.58, 4.11, 10.15], [1.6, 1.61, 10.24], [1.62, 6.41, 10.79], [4.44, 7.4, 11.4], [0.22, 6.51, 11.81], [3.02, 6.5, 11.79], [5.3, 3.87, 11.89], [1.53, 1.69, 11.96], [4.34, 1.16, 12.27], [5.61, 2.3, 12.54], [5.61, 5.22, 12.92], [2.81, 1.35, 13.09], [2.81, 6.17, 13.47], [1.53, 5.03, 13.74], [4.34, 5.56, 14.05], [2.49, 7.74, 14.12], [0.22, 2.66, 14.22], [3.02, 2.63, 14.24], [1.64, 3.56, 14.66], [4.45, 2.56, 15.24], [4.45, 5.5, 15.78], [2.81, 0.22, 15.81], [4.34, 1.03, 16.05], [3.02, 6.32, 16.34], [1.64, 3.87, 16.36], [4.45, 3.87, 16.36], [0.22, 6.32, 16.38], [1.53, 1.03, 16.66], [5.61, 0.22, 16.91], [1.64, 5.5, 16.94], [1.64, 2.56, 17.48], [4.45, 3.56, 18.06], [0.22, 2.63, 18.47], [3.02, 2.66, 18.49], [5.3, 0.0, 18.59], [1.53, 5.56, 18.67], [4.34, 5.03, 18.97], [5.61, 6.17, 19.24], [5.61, 1.35, 19.63], [2.81, 5.22, 19.79], [2.81, 2.3, 20.18], [1.53, 1.16, 20.45], [4.33, 1.68, 20.75], [2.49, 3.88, 20.83], [0.24, 6.52, 20.92], [3.05, 6.5, 20.94], [1.66, 7.42, 21.36], [4.47, 6.44, 21.94], [4.44, 1.64, 22.49], [2.81, 4.12, 22.52], [4.34, 4.93, 22.78], [3.01, 2.47, 23.04], [1.71, -0.01, 23.05], [4.52, 0.0, 23.06], [0.21, 2.52, 23.02], [1.55, 4.95, 23.4], [0.02, 4.15, 23.62], [1.6, 1.62, 23.54], [1.78, 6.46, 24.27], [4.52, 7.41, 24.78], [0.44, 6.75, 25.34], [3.19, 6.46, 25.26], [5.35, 3.99, 25.33], [1.43, 1.68, 25.28], [4.22, 1.37, 25.4], [-0.08, 2.39, 25.94], [2.84, 2.36, 26.11], [5.26, 6.22, 39.11], [2.36, 6.22, 39.11], [1.0, 4.29, 37.93], [3.81, 4.29, 37.83], [2.41, 6.22, 36.51], [5.21, 6.22, 36.51], [3.8, 4.29, 35.19], [1.0, 4.29, 35.16], [5.21, 6.22, 33.83], [2.4, 6.22, 33.83], [1.0, 4.29, 32.47], [3.81, 4.29, 32.47], [2.39, 6.2, 31.12], [5.23, 6.22, 31.14], [3.84, 4.22, 29.76], [0.99, 4.26, 29.71], [5.13, 6.2, 28.5], [2.39, 6.22, 28.48], [0.8, 4.73, 27.0], [3.41, 4.59, 26.57], [5.26, 2.35, 39.11], [2.36, 2.35, 39.11], [1.0, 0.42, 37.93], [3.81, 0.41, 37.83], [2.41, 2.35, 36.51], [5.21, 2.35, 36.51], [3.8, 0.42, 35.19], [1.0, 0.42, 35.16], [5.21, 2.35, 33.83], [2.4, 2.35, 33.83], [1.0, 0.42, 32.47], [3.81, 0.42, 32.47], [2.39, 2.36, 31.12], [5.21, 2.35, 31.09], [3.77, 0.51, 29.81], [1.01, 0.44, 29.75], [5.35, 2.31, 28.23], [2.42, 2.43, 28.36], [1.12, 7.88, 27.06], [3.78, 0.27, 27.21]], "largest_force_eV_per_A": 0.062}, "notes_on_the_results": {"warnings": ["Alone, the slab of Si₃N₄ has states deep in its gap, as a face that isn't fully reconstructed does. Its bare levels, the dipole and the work may therefore be far from a real surface's, and so may the line-up where the crystals hardly bond.", "Alone, the slab of Si₃N₄ has rearranged, moving an atom of Si by 2.0 Å. Its bare levels are that slab's, and the work is measured against it."]}, "run_times": ["structure search with the learned potential PET-MAD and D3 (124 atoms): 621 s on 16 vCPUs (AMD EPYC).", "r²SCAN+rVV10 potentials and edges of a bulk crystal in our DFT code (28 atoms): 8 s on 16 vCPUs (AMD EPYC).", "HSE06 band edges of a bulk crystal in our DFT code (28 atoms): 12 s on 16 vCPUs (AMD EPYC).", "r²SCAN+rVV10 relaxation of a slab in our DFT code, 7 runs (40 to 124 atoms): 47 to 660 s each on 16 vCPUs (AMD EPYC, Intel Xeon).", "r²SCAN+rVV10 single point of a slab in our DFT code, 7 runs (40 to 124 atoms): 33 to 275 s each on 16 vCPUs (AMD EPYC)."]}